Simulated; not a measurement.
{"formula": "Mg2IrSb", "space_group": "P6_3/mmc", "property": "Bader charges", "method": {"name": "r²SCAN, with Bader's analysis of the density", "program": "our DFT code", "known_error": "In our tests on over 100 crystals, our DFT code's and VASP's mean charges of an element differed by 0.01 e in the median, and by about 0.3 e at most, in perchlorates, where our DFT code's match a calculation with all the electrons."}, "notes": ["A Bader charge is not an oxidation state: in a salt it's usually smaller, and in an alloy it also counts how the atoms share the space.", "Our own script averages the atoms' charges, and gives any maximum of the density on a bond between two like atoms of a non-metal or metalloid to those atoms.", "Electrons between the atoms, as in an electride, count as an atom's unless the density has a maximum there.", "The values leave out spin–orbit coupling."], "values": {"mean_charges_e": {"Mg": 1.57, "Ir": -2.81, "Sb": -0.33}, "mean_basin_volumes_Å3": {"Mg": 6.4, "Ir": 35.9, "Sb": 27.4}}, "structure": {"cell": {"a": 4.548, "c": 8.488}, "sites": [["Mg", "4f", "1/3", "2/3", 0.5768], ["Ir", "2c", "1/3", "2/3", 0.25], ["Sb", "2b", 0, 0, 0.25]], "relaxed_in": "r²SCAN", "starting_structure": "a guess, made by putting other elements into another crystal's structure, and relaxing or resizing it with learned potentials"}, "ground_state": {"method": "r²SCAN", "program": "our DFT code", "energy_above_hull_meV_per_atom": 9, "magnetic_order": "none"}, "run_times": {"this_property": ["Our DFT code, r²SCAN single point with Bader charges (8 atoms, 726 k-points): 16 s on 4 vCPUs (AMD EPYC)."]}}